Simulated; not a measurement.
{"property": "nucleation of a metal on a surface: a small cluster, flat against heaped", "metal": "Bi", "atoms": 2, "substrate": "bare TiC(100)", "series": ["Bi clusters on bare TiC(100), by the number of atoms", "Clusters of 2 atoms on bare TiC(100), by the metal", "Clusters of 2 Bi atoms, by the substrate"], "slab": "The slab was cut from the bulk crystal, with 4 atomic layers. The lowest 2 are held at the bulk's places. Its cell has 104 atoms. ", "method": "Plane-wave PAW DFT, with a dipole correction, a 3×3 k-mesh and 0.15 eV of Gaussian smearing, from which the energies are extrapolated to none. r²SCAN+rVV10 (cutoff 450 eV) chose the structures. RPBE (420 eV) and PBEsol (420 eV) relaxed those again wherever they give a value, with no wider search. All are on r²SCAN+rVV10's lattice. In the DFT code each final energy had a search for lower electronic states with collinear spins, which doesn't try every magnetic order. There is no spin–orbit, zero-point or thermal term, and no vibrations were calculated. The free atom is in each method's lowest state, which needn't be the real atom's.", "search": "The learned potentials PET-MAD-S v1.6.0 and PET-OMat-S v1.0.0 (with D3) and a third one relaxed 350 random, grown and altered starts, and any that split or came within 4.3 Å of its periodic image was dropped. r²SCAN+rVV10 at 450 eV on a 2×2 k-mesh shifted off Γ began to relax 11 of their low structures, and went on with 5, of which 2 had the full settings. A potential also chose some of the relaxations' steps, but every structure here ends on DFT's own forces (at most 0.06 eV/Å, or 0.08 in the other relaxed methods).", "definitions": "A cluster is heaped if an atom sits on top of others, or stands over 1.2 Å above one and clearly further from the slab, so an upright one counts. Any other is called flat, and can be tilted, puckered or even three-dimensional. Either may be a saddle. One under which a bond of the slab has parted counts apart, as reacted. Reactions, alloying and defects weren't searched for. But for their difference, the energies are of the lower of flat and heaped, and a positive binding is a gain.", "known_errors": "This method missed our own marks against measurements. In r²SCAN+rVV10, dimers' binding on metals had a median error of 47% (0.09 eV; always guessing the measured median gives 34%), too strong in 6 of 14, with the right sign in 10 of 11 changes over 0.1 eV. Lone atoms' binding, nearly all on metals, had a median error of 26% (0.53 eV; always guessing the measured median gives 15%), too strong in 21 of 26, with the right sign in 48 of 62 changes over 0.1 eV. Whether the flat cluster of six is the lower gave the observed wetting in 50 of 59 pairs, and wrongly said 'wets' in 9 and 'does not wet' in 0, while guessing that metals alone are wetted gets 50. No nitride, silica or passivated face was among these. A search of twice the effort from another seed, on 25 random pairs of this sort, ended over 0.1 eV lower for 8 of 129 structures and as much higher for 1 (by at most 1.2 eV, or 11% of that one's binding against free atoms). It found 6 forms that the first hadn't, and missed 3. With a denser mesh (and a metal one layer thicker) or a wider sheet, the binding per atom of 12 clusters of four against free atoms moved by at most 0.09 eV (2%). Heaped less flat moved by at most 0.11 eV (10% of its mean size), but for one case whose new search missed the lowest heap, by 2.0 eV.", "energies_eV": {"binding per atom, against lone adatoms": {"r²SCAN+rVV10": 0.54, "RPBE": 0.52, "PBEsol": 0.52}, "binding of the last atom, against a lone adatom": {"r²SCAN+rVV10": 1.08, "RPBE": 1.03, "PBEsol": 1.04}, "binding per atom, against free atoms": {"r²SCAN+rVV10": 2.81, "RPBE": 2.17, "PBEsol": 3.17}}, "agreement_on_the_sign": {"binding per atom, against lone adatoms": "all 3 methods agree"}, "forms_not_found": {"heaped": "Of the heaped structures that r²SCAN+rVV10 followed, 4 became flat."}, "structures_in_r²SCAN+rVV10": {"surface_cell_ang": [[11.02, 0.0], [0.0, 11.02]], "flat": {"shape": "a line", "raised_atoms": 0, "distances_between_neighbours_ang": [3.02], "each_atom's_nearest_in_the_slab_ang": ["C 2.26", "C 2.26"], "heights_over_the_clean_slab's_highest_atom_but_H_ang": [2.24, 2.24], "largest_move_of_a_slab_atom_but_H_ang": 0.07, "bader_charge_e": 0.29, "atoms'_Hirshfeld_moments_muB": [0.0, 0.0], "moment_of_the_cell_muB": 0.0, "work_function_eV": 4.0, "binding_within_the_cluster_lifted_off_and_frozen_eV": 1.87, "binding_of_that_frozen_cluster_to_the_slab_eV": 3.75, "distance_to_its_periodic_image_ang": 8.7, "atoms_from_its_middle_ang": ["Bi 0.84 1.25 0.00", "Bi -0.84 -1.25 0.00"], "nearest_slab_atoms_ang": ["C -0.85 -1.28 -2.26", "C 0.85 1.28 -2.26", "Ti 1.32 -0.88 -2.31", "Ti -1.32 0.88 -2.31", "Ti -0.41 -3.43 -2.34", "Ti 0.41 3.43 -2.34", "Ti 3.01 1.70 -2.34", "Ti -3.01 -1.70 -2.34"]}}, "lone_adatom": {"binding_against_the_free_atom_eV": {"r²SCAN+rVV10": 2.27, "RPBE": 1.66, "PBEsol": 2.65}, "in_r²SCAN+rVV10": {"each_atom's_nearest_in_the_slab_ang": ["C 2.45, C 2.45, Ti 2.74, Ti 2.74"], "heights_over_the_clean_slab's_highest_atom_but_H_ang": [2.07], "largest_move_of_a_slab_atom_but_H_ang": 0.14, "bader_charge_e": 0.27, "atoms'_Hirshfeld_moments_muB": [0.0], "moment_of_the_cell_muB": 0.0, "work_function_eV": 4.18}}, "free_atom's_unpaired_electrons": {"r²SCAN+rVV10": 3.0, "RPBE": 3.0, "PBEsol": 3.0}, "clean_slab_in_r²SCAN+rVV10": {"work_function_eV": 4.5}, "run_times": ["relaxations with a learned potential, and not DFT, 5 runs (105 to 106 atoms): 1 to 14 s each on one shared H100.", "search for a cluster's structures on the learned potential PET-MAD-S v1.6.0, 2 runs (105 to 106 atoms): 142 to 376 s each on 8 vCPUs (AMD EPYC, Intel Xeon).", "search for a cluster's structures on the learned potential PET-OMat-S v1.0.0, 2 runs (105 to 106 atoms): 107 to 200 s each on 8 vCPUs (AMD EPYC, Intel Xeon).", "r²SCAN+rVV10 points of a first look at a cluster, in the DFT code, 4 runs (105 to 106 atoms): 10 to 13 s each on one H100.", "r²SCAN+rVV10 points of a first look at a cluster (first steps chosen on PET-MAD-S v1.6.0, corrected to them), in the DFT code, 5 runs (105 to 106 atoms): 18 to 22 s each on one H100.", "r²SCAN+rVV10 points of a first look at a cluster (first steps chosen on PET-OMat-S v1.0.0, corrected to them), in the DFT code, 6 runs (105 to 106 atoms): 16 to 24 s each on one H100.", "r²SCAN+rVV10 points that relax a cluster (first steps chosen on PET-OMat-S v1.0.0, corrected to them), in the DFT code (106 atoms): 20 s on one H100.", "r²SCAN+rVV10 points that relax a cluster (first steps chosen on PET-MAD-S v1.6.0, corrected to them), in the DFT code, 2 runs (106 atoms): 37 to 39 s each on one H100.", "r²SCAN+rVV10 points that relax a cluster, with the search for lower states (first steps chosen on PET-OMat-S v1.0.0, corrected to them), in the DFT code, 2 runs (105 to 106 atoms): 40 to 52 s each on one H100.", "r²SCAN+rVV10 points that relax a cluster, with the search for lower states, in the DFT code, 2 runs (106 atoms): 40 to 73 s each on one H100.", "RPBE points that relax a cluster, with the search for lower states (first steps chosen on PET-OMat-S v1.0.0, corrected to them), in the DFT code, 2 runs (105 to 106 atoms): 26 to 28 s each on one H100.", "PBEsol points that relax a cluster, with the search for lower states (first steps chosen on PET-OMat-S v1.0.0, corrected to them), in the DFT code, 2 runs (105 to 106 atoms): 26 s each on one H100.", "r²SCAN+rVV10 single points of a cluster lifted off its slab, with the search for lower states, in the DFT code (2 atoms): 9 s on one H100.", "r²SCAN+rVV10 relaxation of a clean slab (104 atoms): 403 s on 16 vCPUs (AMD EPYC).", "test of whether clusters break a slab's bonds, on the learned potential PET-MAD-S v1.6.0 (108 atoms): 85 s on 4 vCPUs (Intel Xeon).", "test of whether clusters break a slab's bonds, on the learned potential PET-OMat-S v1.0.0 (108 atoms): 66 s on 4 vCPUs (Intel Xeon).", "drawing of a cluster's random starts, 14 runs (105 to 110 atoms): 2 to 4 s each on 4 vCPUs (AMD EPYC, Intel Xeon).", "r²SCAN+rVV10 points that relax a cluster, with the search for lower states (first steps chosen on PET-MAD-S v1.6.0, corrected to them), in the DFT code (105 atoms): 39 s on one H100.", "RPBE relaxation of a clean slab, 2 runs (104 atoms): 24 to 392 s each on 16 vCPUs (AMD EPYC).", "PBEsol relaxation of a clean slab, 2 runs (104 atoms): 23 to 453 s each on 16 vCPUs (AMD EPYC).", "r²SCAN+rVV10 single point of a clean slab, with the search for lower states, in the DFT code (104 atoms): 398 s on 16 vCPUs (AMD EPYC).", "r²SCAN+rVV10 states of a free atom in the DFT code (1 atoms): 44 s on 8 vCPUs (AMD EPYC).", "RPBE single point of a clean slab, with the search for lower states, in the DFT code (104 atoms): 231 s on 16 vCPUs (AMD EPYC).", "RPBE states of a free atom in the DFT code (1 atoms): 14 s on 8 vCPUs (AMD EPYC).", "PBEsol single point of a clean slab, with the search for lower states, in the DFT code (104 atoms): 243 s on 16 vCPUs (AMD EPYC).", "PBEsol states of a free atom in the DFT code (1 atoms): 13 s on 8 vCPUs (AMD EPYC)."]}